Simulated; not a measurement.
{"property": "local vibrational modes of a defect", "host": "α-quartz SiO₂", "formula": "SiO2", "defect": "Al on a site of Si paired with S on a site of O", "symbol": "Al_Si–S_O", "charge": "+1", "space_group_of_the_host": "P3_221", "series": ["Local modes of Al on a site of Si paired with another defect, in α-quartz SiO₂", "Local modes of Al_Si–S_O in α-quartz SiO₂, by charge", "Local modes of Al_Si–S_O(+1) across hosts"], "method": "Every value is calculated by DFT, and not measured, in the plane-wave PAW program VASP 6.6.1, and is in the meta-GGA r²SCAN unless it's under another method's name. The cell has 72 sites, on the lattice of r²SCAN in our DFT code, with one mean-value k-point, a cutoff of 500 eV and the PAW files Al, O_GW_new, S_GW and Si. Its charge has a uniform background, and its forces no correction for that. Each run began with a rough one in PBEsol, from neutral atoms, whose mismatch in charge can set off a BRMIX warning there. The form and spin that it starts from were the lowest at this charge in HSE06, in a search of many sites, shapes and spins in our DFT code, on an earlier build, in which this charge is stable for some Fermi levels. That leaves out states whose carrier spreads into the host's bands. Such a search misses a lower form in about 4% of cases. r²SCAN relaxed that start, and moved the light atom (Al#1) by ±0.02 Å along three axes. The other force constants began as the perfect supercell's in r²SCAN, with guessed springs for new bonds. Those that a local mode needs were then calculated, by further moves along it, until at least 95% of it lay along calculated moves. That analysis is by our own code. To compare methods, the screened hybrid HSE06 and the GGAs PBEsol and RPBE were each set to relax the defect in that cell, and to move one light atom there along its stiffest axis. All keep that one lattice. Each method's own would change its values. There is no dispersion term, spin–orbit coupling, temperature or zero-point expansion of the lattice.", "lab_check": "For modes of heavier atoms, r²SCAN passed a check against 45 measured lines in semiconductors, with none in an oxide. It found no mode for one. Its harmonic values of the rest were 2.0% off on average and 9% at worst, and its changes between defects in one host were 8% off, with the right sign in 269 of the 270 that were over 3%. HSE06 was about 2% off, and PBEsol and RPBE 3 to 4% too low. Over both H and heavier atoms, 45 isotope shifts were 4.6% off. Most of the measured lines were read in abstracts, reviews and tables, and no mode in a gap of the host's bands was among them.", "known_error": "In 95 defects in oxides, nitrides and other crystals with wide gaps, a cell of about twice this size changed local modes by 0.5% on average and 2.6% at most, but for one that relaxed otherwise. A 2×2×2 k-mesh changed those of about 120 defects by 0.2% on average and 3% at most. Harder PAW files at 950 eV changed 115 defects' modes by 0.5% on average and 7% at most. Moving every atom changed three defects' by at most 0.2%. A mode near a band's edge can count as local in one cell and not in another, and one can be missed if it's weakly localised, above all in a gap, or if it lies mostly on a displaced neighbour. Under 1,000 cm⁻¹ HSE06's values, which come from its forces, are now and then rough. ", "definitions": "A local mode here lies outside the perfect crystal's phonon bands (over 1% above their top, or in a gap and 2.5% clear of them), and has at least 30% of its kinetic energy on the light atoms and their neighbours. The defect's other atoms may have modes of their own, which are given apart, and only where they were calculated and lie over 2% above the bands. The point group is that of the atoms within about 3 Å of the defect, to 0.05 Å. Modes that it makes degenerate are given as one, at their mean, since the cell's shape and its k-points can split them, and can lower the point group too. Wavenumbers are harmonic unless they're called anharmonic, and are for each element's commonest isotope. Whether a mode shows in infrared absorption or Raman scattering isn't calculated. A light atom's force constants and own wavenumbers are with every other atom held, along its three principal axes, and aren't lines of a spectrum. Its quartiles are those of the wavenumbers among which its kinetic energy along that axis is shared once all atoms move. Inside the host's bands these are rough, since they rest mostly on the perfect crystal's force constants, and are no sharp lines. A small v is a vacancy.", "notes": ["In the search this charge was not stable in r²SCAN, so it may not occur in equilibrium.", "In the search r²SCAN preferred a somewhat different structure, so in r²SCAN this one may be metastable."], "structure_in_r²SCAN": {"shape": "One S lies 0.69 Å from a 2-fold site of O, with 1 O at 1.80 Å and 1 Si at 2.20 Å. One Al lies between the sites, with 4 O at 1.69 to 1.99 Å. A 4-fold site of Si is empty, 1.62 Å from the S and 1.35 Å from the Al. Those two atoms are 2.92 Å apart.", "point_group": "C1", "atoms_Å": {"Al#1": "0.000 0.000 0.000", "O#2": "-1.174 1.204 0.108", "O#3": "-0.505 -1.450 -0.710", "O#4": "0.087 -0.409 1.836", "O#5": "1.560 0.236 -1.206", "O#6": "2.652 -0.792 1.739", "S#7": "-1.318 -1.503 2.124"}, "largest_force_left_eV/Å": 0.009}, "electrons_in_r²SCAN": {"net_spin_μB": 0, "least_gap_within_one_spin_at_the_k_point_eV": 2.84, "energies_of_other_net_spins_above_it_unrelaxed_eV": {"2 μB": 2.06}}, "top_of_the_host's_phonon_bands_in_r²SCAN": "1226 cm⁻¹, from the force constants of a perfect cell of 144 sites. Those lack the long-range field of the longest longitudinal optical waves, which may lie higher, or in a gap. Without that field a gap among the optical bands can also close, and a mode in it then isn't listed.", "local_modes": "In r²SCAN none was found about Al#1, whose motion is shared among the host's own modes, or only weakly localised.", "light_atoms_in_r²SCAN": [{"atom": "Al#1", "neighbours_Å": {"O#2": 1.685, "O#3": 1.691, "O#4": 1.883, "O#5": 1.985}, "principal_axes": [{"axis": "-0.32 0.91 0.27", "force_constant_eV/Å²": 42.3, "own_wavenumber_cm⁻¹": 653, "quartiles_cm⁻¹": [240, 650, 810]}, {"axis": "0.82 0.12 0.56", "force_constant_eV/Å²": 22.3, "own_wavenumber_cm⁻¹": 474, "quartiles_cm⁻¹": [220, 350, 660]}, {"axis": "0.47 0.40 -0.79", "force_constant_eV/Å²": 12.5, "own_wavenumber_cm⁻¹": 355, "quartiles_cm⁻¹": [190, 310, 440]}]}], "own_wavenumber_of_Al#1_along_its_stiffest_axis": {"by_method_cm⁻¹": {"r²SCAN": 653, "HSE06": 659, "PBEsol": 632, "RPBE": 629}, "methods'_range_as_%_of_their_mean": 4.6}, "bonds_by_method_Å": {"mean from Al#1 to O#2 and O#3": {"r²SCAN": 1.688, "HSE06": 1.682, "PBEsol": 1.697, "RPBE": 1.703}}, "host_crystal": {"primitive_cell_Å": ["4.9192 0.0000 0.0000", "-2.4596 4.2602 0.0000", "0.0000 0.0000 5.4160"], "supercell_matrices": {"72 sites": [[-1, -2, -1], [1, 2, -1], [2, 0, -1]]}}, "run_times": ["r²SCAN relaxation, force constants and local modes, in VASP, in the small cell (72 atoms): 3,144 s on 16 vCPUs (AMD EPYC).", "HSE06 relaxation and displacements, in VASP, in the small cell (72 atoms): 4,104 s on 16 vCPUs (AMD EPYC).", "PBEsol relaxation and displacements, in VASP, in the small cell (72 atoms): 347 s on 16 vCPUs (AMD EPYC).", "RPBE relaxation and displacements, in VASP, in the small cell (72 atoms): 645 s on 16 vCPUs (AMD EPYC).", "r²SCAN single point at another spin, in VASP, in the small cell (72 atoms): 117 s on 16 vCPUs (AMD EPYC)."]}